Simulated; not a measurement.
{"property": "nucleation of a metal on a surface: a small cluster, flat against heaped", "metal": "Re", "atoms": 4, "substrate": "Ti(0001)", "series": ["Re clusters on Ti(0001), by the number of atoms", "Clusters of 4 atoms on Ti(0001), by the metal", "Clusters of 4 Re atoms, by the substrate"], "slab": "The slab was cut from the bulk crystal, and its lowest 32 atoms are held. Its cell has 64 atoms.", "method": "Plane-wave PAW DFT, with a dipole correction, a 3×3 k-mesh and 0.15 eV of Gaussian smearing, from which the energies are extrapolated to none. PBEsol (cutoff 420 eV) chose the structures. r²SCAN+rVV10 (450 eV) and RPBE (420 eV) relaxed those again wherever they give a value, with no wider search. Each of these has its own lattice constant, with r²SCAN+rVV10's c/a. In the DFT code each final energy had a search for lower electronic states with collinear spins, which doesn't try every magnetic order. There is no spin–orbit, zero-point or thermal term, and no vibrations were calculated. The free atom is in each method's lowest state, which needn't be the real atom's.", "search": "The learned potentials PET-MAD-S v1.6.0 and PET-OMat-S v1.0.0 (with D3) relaxed 240 random, grown and altered starts, and any that split or came within 4.3 Å of its periodic image was dropped. PBEsol at 420 eV on a 2×2 k-mesh shifted off Γ began to relax 12 of their low structures, and went on with 6, of which 3 had the full settings. A potential also chose some of the relaxations' steps, but every structure here ends on DFT's own forces (at most 0.06 eV/Å, or 0.08 in the other relaxed methods).", "definitions": "A cluster is heaped if an atom sits on top of others, or stands over 1.2 Å above one and clearly further from the slab, so an upright one counts. Any other is called flat, and can be tilted, puckered or even three-dimensional. Either may be a saddle. One under which a bond of the slab has parted counts apart, as reacted. Reactions, alloying and defects weren't searched for. But for their difference, the energies are of the lower of flat and heaped, and a positive binding is a gain.", "known_errors": "This method missed our own marks against measurements. In r²SCAN+rVV10, dimers' binding on metals had a median error of 47% (0.09 eV; always guessing the measured median gives 34%), too strong in 6 of 14, with the right sign in 10 of 11 changes over 0.1 eV. Lone atoms' binding, nearly all on metals, had a median error of 26% (0.53 eV; always guessing the measured median gives 15%), too strong in 21 of 26, with the right sign in 48 of 62 changes over 0.1 eV. Whether the flat cluster of six is the lower gave the observed wetting in 50 of 59 pairs, and wrongly said 'wets' in 9 and 'does not wet' in 0, while guessing that metals alone are wetted gets 50. No nitride, silica or passivated face was among these. A search of twice the effort from another seed, on 25 random pairs of this sort, ended over 0.1 eV lower for 8 of 129 structures and as much higher for 1 (by at most 1.2 eV, or 11% of that one's binding against free atoms). It found 6 forms that the first hadn't, and missed 3. With a denser mesh (and a metal one layer thicker) or a wider sheet, the binding per atom of 12 clusters of four against free atoms moved by at most 0.09 eV (2%). Heaped less flat moved by at most 0.11 eV (10% of its mean size), but for one case whose new search missed the lowest heap, by 2.0 eV.", "doubts": ["Some of these results are doubtful; see the notes after them."], "energies_eV": {"heaped less flat, for the whole cluster (positive if flat is lower)": {"PBEsol": 2.11, "r²SCAN+rVV10": 2.1, "RPBE": 2.01}, "binding per atom, against lone adatoms": {"PBEsol": 0.32, "r²SCAN+rVV10": 0.55, "RPBE": 0.31}, "binding of the last atom, against a lone adatom": {"PBEsol": 0.58, "r²SCAN+rVV10": 1.14, "RPBE": 0.64}, "energy per atom over the bulk metal": {"PBEsol": 1.0, "r²SCAN+rVV10": 1.2, "RPBE": 0.85}, "binding per atom, against free atoms": {"PBEsol": 7.78, "r²SCAN+rVV10": 6.76, "RPBE": 6.2}, "binding against two clusters, of 2 and 2 atoms": {"PBEsol": 0.79, "r²SCAN+rVV10": 1.34, "RPBE": 0.88}}, "agreement_on_the_sign": {"heaped less flat, for the whole cluster (positive if flat is lower)": "all 3 methods agree", "binding per atom, against lone adatoms": "all 3 methods agree"}, "structures_in_PBEsol": {"surface_cell_ang": [[11.6, 0.0], [5.8, 10.05]], "flat": {"shape": "planar", "raised_atoms": 0, "distances_between_neighbours_ang": [2.51, 2.51, 2.52, 2.52, 2.85], "each_atom's_nearest_in_the_slab_ang": ["Ti 2.40, Ti 2.46", "Ti 2.40, Ti 2.40", "Ti 2.40, Ti 2.46", "Ti 2.40, Ti 2.40"], "heights_over_the_clean_slab's_highest_atom_but_H_ang": [1.77, 1.92, 1.77, 2.01], "largest_move_of_a_slab_atom_but_H_ang": 0.25, "atoms'_Hirshfeld_moments_muB": [0.0, 0.0, 0.0, 0.0], "moment_of_the_cell_muB": 12.6, "work_function_eV": 4.34, "binding_within_the_cluster_lifted_off_and_frozen_eV": 12.49, "binding_of_that_frozen_cluster_to_the_slab_eV": 18.65, "distance_to_its_periodic_image_ang": 8.3, "atoms_from_its_middle_ang": ["Re -0.71 -1.23 -0.10", "Re -1.79 1.03 0.05", "Re 0.71 1.23 -0.10", "Re 1.79 -1.03 0.14"], "nearest_slab_atoms_ang": ["Ti 2.85 0.04 -1.72", "Ti 1.39 -2.49 -1.72", "Ti 0.11 -0.06 -2.02", "Ti -1.27 2.41 -1.84", "Ti -2.73 -0.10 -1.84", "Ti 1.55 2.57 -1.99", "Ti -1.45 -2.62 -1.99", "Ti -4.16 2.40 -1.74", "Ti 4.20 -2.42 -1.73"]}, "heaped": {"shape": "three-dimensional", "raised_atoms": 1, "distances_between_neighbours_ang": [2.37, 2.37, 2.37, 2.88, 2.88, 2.88], "each_atom's_nearest_in_the_slab_ang": ["Ti 2.41, Ti 2.55, Ti 2.68, Ti 2.72", "Ti 2.41, Ti 2.55, Ti 2.68, Ti 2.72", "Ti 2.41, Ti 2.55, Ti 2.68, Ti 2.72", "Ti 3.61"], "heights_over_the_clean_slab's_highest_atom_but_H_ang": [1.71, 1.71, 1.71, 3.39], "largest_move_of_a_slab_atom_but_H_ang": 0.46, "atoms'_Hirshfeld_moments_muB": [0.0, 0.0, 0.0, 0.0], "moment_of_the_cell_muB": 12.3, "work_function_eV": 4.19, "binding_within_the_cluster_lifted_off_and_frozen_eV": 12.49, "binding_of_that_frozen_cluster_to_the_slab_eV": 16.54, "distance_to_its_periodic_image_ang": 9.2, "atoms_from_its_middle_ang": ["Re 0.86 -1.42 -0.42", "Re 0.80 1.46 -0.42", "Re -1.66 -0.04 -0.42", "Re 0.00 0.00 1.26"], "nearest_slab_atoms_ang": ["Ti -2.92 -0.04 -2.48", "Ti 1.49 -2.51 -2.48", "Ti 1.42 2.55 -2.48", "Ti 0.00 0.00 -2.35", "Ti -1.38 2.33 -1.72", "Ti -1.33 -2.36 -1.72", "Ti 2.71 0.03 -1.72"]}}, "lone_adatom": {"binding_against_the_free_atom_eV": {"PBEsol": 7.46, "r²SCAN+rVV10": 6.21, "RPBE": 5.89}, "in_PBEsol": {"each_atom's_nearest_in_the_slab_ang": ["Ti 2.32, Ti 2.32, Ti 2.50"], "heights_over_the_clean_slab's_highest_atom_but_H_ang": [1.53], "largest_move_of_a_slab_atom_but_H_ang": 0.33, "atoms'_Hirshfeld_moments_muB": [0.0], "moment_of_the_cell_muB": 13.1, "work_function_eV": 4.39}}, "free_atom's_unpaired_electrons": {"PBEsol": 5.0, "r²SCAN+rVV10": 5.0, "RPBE": 5.0}, "bulk_metal_cohesive_energy_eV": {"PBEsol": 8.79, "r²SCAN+rVV10": 7.96, "RPBE": 7.04}, "clean_slab_in_PBEsol": {"work_function_eV": 4.47}, "other_runs": "Those of the lone adatom, the clean slab and the other references are in this pair's record of two atoms, and each smaller cluster's in its own.", "notes_on_the_results": {"doubts": ["Under the lone adatom, the slab's own moment changed by -4 μB in PBEsol.", "Under the flat cluster of 3, the slab's own moment changed by -6 μB in PBEsol.", "The program questioned the state or energy of the lone adatom in PBEsol (unconfirmed_state), the flat cluster of 3 in PBEsol (unconfirmed_state), the flat cluster in PBEsol (unconfirmed_state), the heaped cluster in PBEsol (unconfirmed_state) and the clean slab in PBEsol (unconfirmed_state).", "The clean slab is magnetic in PBEsol, r²SCAN+rVV10 and RPBE, which may be an artefact, and the energies there include whatever of that magnetism the metal quenches."]}, "run_times": ["search for a cluster's structures on the learned potential PET-MAD-S v1.6.0 (68 atoms): 278 s on 8 vCPUs (Intel Xeon).", "search for a cluster's structures on the learned potential PET-OMat-S v1.0.0 (68 atoms): 333 s on 8 vCPUs (Intel Xeon).", "PBEsol points of a first look at a cluster (first steps chosen on PET-MAD-S v1.6.0, corrected to them), in the DFT code, 5 runs (68 atoms): 23 to 24 s each on one H100.", "PBEsol points of a first look at a cluster (first steps chosen on PET-OMat-S v1.0.0, corrected to them), in the DFT code, 7 runs (68 atoms): 22 to 25 s each on one H100.", "PBEsol points that relax a cluster (first steps chosen on PET-MAD-S v1.6.0, corrected to them), in the DFT code, 2 runs (68 atoms): 21 to 36 s each on one H100.", "PBEsol points that relax a cluster (first steps chosen on PET-OMat-S v1.0.0, corrected to them), in the DFT code, 2 runs (68 atoms): 19 to 51 s each on one H100.", "PBEsol points that relax a cluster, with the search for lower states (first steps chosen on PET-MAD-S v1.6.0, corrected to them), in the DFT code, 3 runs (68 atoms): 83 to 88 s each on one H100.", "r²SCAN+rVV10 points that relax a cluster, with the search for lower states (first steps chosen on PET-MAD-S v1.6.0, corrected to them), in the DFT code, 2 runs (68 atoms): 46 to 49 s each on one H100.", "RPBE points that relax a cluster, with the search for lower states (first steps chosen on PET-MAD-S v1.6.0, corrected to them), in the DFT code, 2 runs (68 atoms): 42 to 47 s each on one H100.", "PBEsol single points of a cluster lifted off its slab, with the search for lower states, in the DFT code, 2 runs (4 atoms): 10 to 12 s each on one H100."]}